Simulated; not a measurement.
{"formula": "Y4GeTe4", "space_group": "C2/m", "property": "phonon spectrum", "method": {"name": "harmonic phonons by finite displacements in r²SCAN+rVV10", "program": "The DFT code for the forces and phonopy 4.13 for the interpolation, with our own scripts for the force constants and sums", "known_error": "In our tests on crystals that r²SCAN makes metals without moments, the entropy at 298 K was typically 2% from the measured one and at worst 13% too low (13 crystals), the highest optical frequency at Γ, without any longitudinal shift, typically 4% and at worst 14% (14), and the zone's boundary wasn't tested."}, "notes": ["The force constants are from frozen waves at 6 distinct wavevectors, on a superlattice that is at least 8 Å across.", "The electrons are smeared by 0.15 eV, which weakens any anomaly that comes from the Fermi surface.", "On a superlattice under 10 Å across the displacements may be off by 5% or more, since it has few of the long waves on which they rest.", "The sums over the modes are given whether or not the crystal survives to each temperature, and leave out anharmonicity, thermal expansion and the electrons' part.", "The k-points can move a metal's low modes far: in our tests a denser mesh raised one by half in one metal, and made a large imaginary one real in another.", "An instability that the Fermi surface causes between the calculated wavevectors could be missed, as could a weak one to a uniform strain.", "The Debye temperature is that of a Debye spectrum with the same mean frequency, and can lie far from the usual one, which rests on the sound waves.", "The dispersion's lines are in the reciprocal axes of the conventional cell, and run from Γ up to the wave that doubles the primitive cell. A point with * is interpolated, which is least sure for the lowest branches, and can make a real mode imaginary. On a superlattice under 10 Å across, a low mode with * can be off by half or more, as one was in our test of HfVGe.", "Wavevectors q are in the reciprocal axes of the conventional cell.", "The values leave out spin–orbit coupling."], "caution": "Some of these results are doubtful; see the notes after them.", "structure": {"cell": {"a": 14.326, "b": 4.29, "c": 10.53, "beta": 120.02}, "sites": [["Y", "4i", 0.1922, 0, 0.2917], ["Y", "4i", 0.4102, 0, 0.0944], ["Ge", "2a", 0, 0, 0], ["Te", "4i", 0.1945, 0, 0.7979], ["Te", "4i", 0.3987, 0, 0.5952]], "relaxed_in": "r²SCAN+rVV10", "starting_structure": "a guess, made by putting other elements into another crystal's structure, and relaxing or resizing it with learned potentials"}, "values": {"has_imaginary_modes": false, "highest_frequency_cm-1": 212, "optical_frequencies_at_gamma_cm-1": [61, 65, 76, 78, 90, 90, 98, 108, 116, 118, 123, 136, 139, 140, 141, 142, 153, 157, 165, 172, 174, 176, 188, 195], "frequencies_at_zone_boundary_cm-1": {"q = (0, 0, 1/2)": [31, 31, 47, 49, 62, 78, 82, 90, 92, 98, 102, 114, 116, 119, 124, 137, 138, 140, 141, 158, 166, 166, 169, 183, 187, 199, 212], "q = (1, 0, 1/2)": [38, 49, 57, 58, 61, 69, 72, 84, 84, 94, 107, 107, 120, 123, 127, 134, 143, 143, 144, 152, 158, 165, 169, 175, 187, 199, 210], "q = (1, 0, 0)": [46, 49, 62, 67, 72, 73, 74, 82, 85, 92, 96, 106, 112, 120, 127, 129, 136, 142, 142, 148, 161, 165, 170, 194, 196, 200, 206], "q = (1/2, 1/2, 0)": [63, 64, 66, 77, 81, 82, 90, 97, 100, 102, 104, 114, 123, 131, 132, 135, 135, 149, 149, 152, 160, 168, 169, 175, 180, 191, 192], "q = (1/2, 1/2, 1/2)": [67, 68, 69, 71, 76, 84, 91, 99, 101, 105, 105, 115, 120, 128, 130, 134, 138, 149, 150, 154, 164, 168, 171, 172, 178, 192, 197]}, "dispersion_cm-1": {"(ζ, 0, 0)": {"ζ = 0": [0, 0, 0, 61, 65, 76, 78, 90, 90, 98, 108, 116, 118, 123, 136, 139, 140, 141, 142, 153, 157, 165, 172, 174, 176, 188, 195], "ζ = 1/2*": [33, 35, 53, 61, 66, 72, 75, 82, 93, 97, 104, 109, 110, 124, 127, 134, 140, 142, 143, 147, 164, 165, 172, 178, 184, 195, 206], "ζ = 1": [46, 49, 62, 67, 72, 73, 74, 82, 85, 92, 96, 106, 112, 120, 127, 129, 136, 142, 142, 148, 161, 165, 170, 194, 196, 200, 206]}, "(0, ζ, 0)": {"ζ = 0": [0, 0, 0, 61, 65, 76, 78, 90, 90, 98, 108, 116, 118, 123, 136, 139, 140, 141, 142, 153, 157, 165, 172, 174, 176, 188, 195], "ζ = 1/2*": [63, 67, 71, 74, 80, 82, 91, 99, 99, 106, 108, 110, 116, 127, 132, 134, 136, 149, 150, 154, 161, 168, 170, 175, 177, 190, 193], "ζ = 1": [46, 49, 62, 67, 72, 73, 74, 82, 85, 92, 96, 106, 112, 120, 127, 129, 136, 142, 142, 148, 161, 165, 170, 194, 196, 200, 206]}, "(0, 0, ζ)": {"ζ = 0": [0, 0, 0, 61, 65, 76, 78, 90, 90, 98, 108, 116, 118, 123, 136, 139, 140, 141, 142, 153, 157, 165, 172, 174, 176, 188, 195], "ζ = 1/4*": [19, 19, 38, 55, 58, 78, 80, 89, 94, 98, 106, 115, 117, 123, 123, 136, 139, 142, 144, 155, 164, 166, 169, 177, 183, 192, 205], "ζ = 1/2": [31, 31, 47, 49, 62, 78, 82, 90, 92, 98, 102, 114, 116, 119, 124, 137, 138, 140, 141, 158, 166, 166, 169, 183, 187, 199, 212]}}, "density_of_states": {"bin_width_cm-1": 20, "percent_of_modes": [0, 1, 5, 14, 14, 13, 14, 13, 16, 9, 1]}, "mean_frequency_cm-1": 123, "mean_frequency_by_element_cm-1": {"Y": 134, "Ge": 158, "Te": 102}, "debye_temperature_of_the_mean_frequency_K": 235, "widest_gap_cm-1": 0, "zero_point_energy_meV_per_atom": 22.8, "vibrational_free_energy_meV_per_atom": {"50 K": 22, "100 K": 16, "200 K": -8, "298 K": -45, "600 K": -201, "1000 K": -467}, "vibrational_entropy_J_per_K_mol_atoms": {"50 K": 5.4, "100 K": 15.9, "200 K": 30.8, "298 K": 40.3, "600 K": 57.4, "1000 K": 70.1}, "isochoric_heat_capacity_J_per_K_mol_atoms": {"50 K": 10.6, "100 K": 19.1, "200 K": 23.2, "298 K": 24.1, "600 K": 24.7, "1000 K": 24.9}, "isochoric_specific_heat_at_298_K_J_per_g_K": 0.232, "mean_on_site_force_constant_N_per_m": {"Y": 104, "Ge": 113, "Te": 88}, "rms_displacement_along_one_axis_at_298_K_Å": {"Y": 0.089, "Ge": 0.082, "Te": 0.093}, "rms_displacement_along_one_axis_at_0_K_Å": {"Y": 0.041, "Ge": 0.041, "Te": 0.039}, "rms_displacement_by_axis_at_298_K_Å": {"Y": {"a": 0.091, "b": 0.087, "c": 0.091}, "Ge": {"a": 0.083, "b": 0.079, "c": 0.083}, "Te": {"a": 0.093, "b": 0.093, "c": 0.093}}}, "ground_state": {"method": "r²SCAN+rVV10", "program": "dft", "energy_above_hull_meV_per_atom": 0, "magnetic_order": "none"}, "notes_on_the_results": {"notes": ["The zone's boundary is listed only where a wave doubles the cell. The softest mode there has 47% of its kinetic energy on Te, 43% on Y and 10% on Ge, and moves the atoms mostly along a.", "The spectrum has no gap wider than 6 cm⁻¹.", "It's calculated as a metal, without LO–TO splitting, so if the real crystal has a gap, the top of each band of modes may be too low.", "The remaining notes are on the crystal's structure and ground state.", "The ground state's bands, in r²SCAN+rVV10, touch or overlap only slightly, and that functional can close a real gap."]}, "run_times": {"this_property": ["r²SCAN+rVV10 single point, 86 runs: from 13 s (9 atoms, 240 k-points) to 2.5 min (18 atoms, 120 k-points) on 16 vCPUs (AMD EPYC), summing to 55 min.", "phonopy, phonon spectrum and thermal properties from given force constants (9 atoms): 3 s on 4 vCPUs (AMD EPYC).", "phonopy, phonon density of states from given force constants (9 atoms): 3 s on 4 vCPUs (AMD EPYC).", "phonopy, phonon dispersion from given force constants (9 atoms): 2 s on 4 vCPUs (AMD EPYC).", "Together these used 15 vCPU-hours."]}}